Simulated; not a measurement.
{"material": "P4₂/mbc PdSe(001) on I-42d MgSiAs₂(001)", "family": "junctions of semiconductors and insulators", "design": {"substrate": "MgSiAs2", "film": "PdSe", "fit": 1}, "method": "One abrupt interface between two stoichiometric slabs in vacuum, at 0 K, with the film strained to the substrate. Indices are on the axes of each space group's standard setting. Each crystal was relaxed beforehand in r²SCAN+rVV10 in VASP. The learned potential PET-MAD ranked its faces and endings, and with D3 chose the arrangement, and but for magnetic metals and some other magnets set the film's thinning and inner displacements and each slab's far face, which DFT holds as they are. r²SCAN+rVV10 in our DFT code (PAW, 480 eV, dipole correction) relaxed up to 6 Å on each side of the interface, and the same atoms of each slab alone, for up to three pairs of endings. The values are those of the pair with the highest work of separation less the cost of its two cuts, which is the potential's less what the bare slabs gain in DFT. Band edges are those of the unstrained bulk crystals in HSE06, plus any spin–orbit shift from r²SCAN in VASP, lined up by the atoms' potentials in each slab's middle, and followed to the interface along any field there.", "check_against_measurements": {"summary": "The valence offsets were compared with published measurements on 103 pairs, whatever face was measured, and the conduction offsets on 40, many of them derived from measured gaps. They were 0.91 and 0.93 eV off (root mean square). Half of the valence offsets were within 0.38 eV, but 19 missed by over 1 eV, and the worst by 3.9 eV. Sorted afterwards, those with a face that is said to be made neutral by a partly filled plane, or with a warning of a field, did no better than predicting no change, and those with a gap of over 6 eV were about 1.2 eV off. The work and the dipole are unchecked. About a fifth of the library was added after this comparison: most of its magnets, ordered alloys and semimetals, every crystal of over 24 atoms, and those with Pr, Nd or a noble gas.", "properties": {"valence offset": {"bar": "missed, with a mean error in a change of 0.92 eV, against a bar of 0.35 and 1.76 for predicting no change", "least_change_taken_as_resolved": "0.95 eV"}, "conduction offset": {"bar": "missed, with a mean error in a change of 0.70 eV, against a bar of 0.35 and 1.42 for predicting no change", "least_change_taken_as_resolved": "0.95 eV"}}}, "known_limit": "Our DFT code often warns that a k-mesh, which is shifted off Γ, lacks the crystal's symmetry. For 107 bulk crystals with that warning, the HSE06 gaps were within 0.1 eV of VASP's. Its effect on the slabs is untested.", "warnings": ["Only those faces of PdSe that have small cells were tried, so it may have one of lower energy.", "Nothing tests how far the two crystals would react in time, or whether this interface could be grown. Other faces, endings or oxygen contents can give very different values."], "caution": "Some of these results are doubtful; see the notes after them.", "substrate": {"formula": "MgSiAs2", "space_group": "I-42d", "lattice_lengths_A": [5.901, 5.901, 10.67], "face": "(001)", "cells_in_the_ending": 1, "outer_planes_before_relaxing": "As, MgSi at 1.3 Å, As₂ at 2.7 Å (the cut goes through a plane of As₂, and leaves it partly filled, with As)", "on_the_relaxed_bare_face": "each element's outermost atom lies at a depth of 0.0 Å for As, 1.3 Å for Mg and 1.6 Å for Si", "hse06_gap_eV": 1.76, "r2scan_rvv10_gap_without_spin_orbit_coupling_eV": 1.47, "spin_orbit_coupling_included": true, "bare_ionisation_energy_eV": 5.82, "bare_electron_affinity_eV": 4.07}, "film": {"formula": "PdSe", "space_group": "P4_2/mbc", "lattice_lengths_A": [11.649, 11.649, 7.026], "face": "(001)", "cells_in_the_ending": 1, "outer_planes_before_relaxing": "Pd₄, Pd₄Se₈ at 1.7 Å, Se₄ at 1.9 Å (the cut goes through a plane of Pd₈, and leaves it partly filled, with Pd₄)", "on_the_relaxed_bare_face": "each element's outermost atom lies at a depth of 0.0 Å for Pd and 0.3 Å for Se", "note": "The lattice lengths are the unstrained crystal's, and the bare levels the strained film's.", "hse06_gap_eV": 0.91, "r2scan_rvv10_gap_without_spin_orbit_coupling_eV": 0.36, "spin_orbit_coupling_included": true, "bare_ionisation_energy_eV": 5.95, "bare_electron_affinity_eV": 5.05}, "fit": "1 cell of PdSe(001) on 4 of MgSiAs₂(001), with [100] along [100], in 139.3 Å² and 312 atoms; the film is strained by +1.3% and +1.3% in the plane and −1.3% along its normal", "values": {"valence_offset_eV": 0.12, "conduction_offset_eV": -0.73, "work_of_separation_J_per_m2": 1.49, "shortest_distance_across_A": 2.3, "interface_dipole_eV": 0.25, "alignment": "between types I and II, as the two valence edges are nearly level"}, "standard_errors": {}, "definitions": {"valence_offset_eV": "The film's valence edge less the substrate's.", "conduction_offset_eV": "The film's conduction edge less the substrate's.", "work_of_separation_J_per_m2": "The energy to part the interface into two relaxed slabs, with the film still strained.", "shortest_distance_across_A": "The shortest distance between an atom of the substrate and one of the film.", "interface_dipole_eV": "How far joining raises the film's levels against the substrate's, from where a common vacuum level puts them."}, "search": ["the learned potential PET-MAD, with D3's dispersion, relaxed 32 placings, and has a work of separation of 1.47 J/m² for this one", "MgSiAs₂ ends, before relaxing and in one cell of its face, in As, MgSi at 1.3 Å, As₂ at 2.7 Å (the cut goes through a plane of As₂, and leaves it partly filled, with As)", "PdSe ends, before relaxing and in one cell of its face, in Pd₄, Pd₄Se₈ at 1.7 Å, Se₄ at 1.9 Å (the cut goes through a plane of Pd₈, and leaves it partly filled, with Pd₄)"], "other_endings": [], "bonding": "shortest distance across 2.30 Å (Pd–Si, the film's atom first); contacts within 1.17 times their covalent radii and 0.7 Å of both atoms' shortest: Pd–Si 2.9 per nm² at 2.30–2.45 Å, Se–As 2.2 per nm² at 2.40–2.54 Å, Pd–As 6.5 per nm² at 2.44–3.01 Å, Se–Mg 4.3 per nm² at 2.52–2.83 Å, Pd–Mg 3.6 per nm² at 2.69–2.88 Å", "structure": {"cell_A": [[11.802, 0.0, 0.0], [0.0, 11.802, 0.0], [0.0, 0.0, 61.44]], "symbols": "As Mg Si As As Mg Si As As Mg Si As As Mg Si As As Mg Si As As Mg Si As As Mg Si As As Mg Si As As Mg Si As As Mg Si As As Mg Si As As Mg Si As As Mg Si As As Mg Si As As Mg Si As As Mg Si As As Mg Si As As Mg Si As As Mg Si As As Mg Si As As Mg Si As As Mg Si As As Mg Si As As Mg Si As As Mg Si As As Mg Si As As Mg Si As As Mg Si As As Mg Si As As Mg Si As As Mg Si As As Mg Si As As Mg Si As As Mg Si As As Mg Si As As Mg Si As Pd Pd Pd Pd Se Se Se Se Pd Pd Pd Pd Se Se Se Se Se Se Se Se Pd Pd Pd Pd Pd Pd Pd Pd Se Se Se Se Pd Pd Pd Pd Se Se Se Se Se Se Se Se Pd Pd Pd Pd Pd Pd Pd Pd Se Se Se Se Pd Pd Pd Pd Se Se Se Se Se Se Se Se Pd Pd Pd Pd Pd Pd Pd Pd Se Se Se Se Pd Pd Pd Pd Se Se Se Se Se Se Se Se Pd Pd Pd Pd Pd Pd Pd Pd Se Se Se Se Pd Pd Pd Pd Se Se Se Se Se Se Se Se Pd Pd Pd Pd Pd Pd Pd Pd Se Se Se Se Pd Pd Pd Pd Se Se Se Se Se Se Se Se Pd Pd Pd Pd Pd Pd Pd Pd Se Se Se Se Pd Pd Pd Pd Se Se Se Se Se Se Se Se Pd Pd Pd Pd", "substrate_atoms": 144, "positions_from_the_learned_potential_A": [[1.15, 3.68, 6.84], [0.34, 11.55, 8.26], [2.47, 3.3, 8.54], [1.7, 1.44, 9.7], [4.2, 4.5, 9.6], [11.74, 2.93, 10.95], [2.97, 0.0, 11.07], [4.43, 1.27, 12.38], [1.45, 4.61, 12.33], [2.95, 2.95, 13.69], [0.0, 0.0, 13.69], [4.64, 4.43, 15.02], [1.26, 1.48, 15.02], [2.95, 0.0, 16.35], [0.0, 2.95, 16.35], [1.48, 4.21, 17.69], [4.43, 1.69, 17.69], [0.0, 0.0, 19.02], [2.95, 2.95, 19.02], [1.69, 1.48, 20.35], [4.21, 4.43, 20.35], [0.0, 2.95, 21.69], [2.95, 0.0, 21.69], [4.43, 1.26, 23.02], [1.48, 4.64, 23.02], [2.95, 2.95, 24.36], [0.0, 0.0, 24.36], [4.64, 4.4, 25.66], [1.29, 1.48, 25.68], [2.94, 11.73, 27.04], [0.02, 3.04, 26.92], [1.33, 4.45, 28.29], [4.26, 1.7, 28.41], [0.69, 0.06, 30.24], [2.58, 2.93, 29.6], [3.51, 4.9, 30.63], [1.15, 9.58, 6.84], [0.34, 5.65, 8.26], [2.47, 9.2, 8.54], [1.7, 7.34, 9.7], [4.2, 10.4, 9.6], [11.74, 8.84, 10.95], [2.97, 5.9, 11.07], [4.43, 7.18, 12.38], [1.45, 10.51, 12.33], [2.95, 8.85, 13.69], [0.0, 5.9, 13.69], [4.64, 10.33, 15.02], [1.26, 7.38, 15.02], [2.95, 5.9, 16.35], [0.0, 8.85, 16.35], [1.48, 10.11, 17.69], [4.43, 7.59, 17.69], [0.0, 5.9, 19.02], [2.95, 8.85, 19.02], [1.69, 7.38, 20.35], [4.21, 10.33, 20.35], [0.0, 8.85, 21.69], [2.95, 5.9, 21.69], [4.43, 7.16, 23.02], [1.48, 10.54, 23.02], [2.95, 8.85, 24.36], [0.0, 5.9, 24.36], [4.63, 10.29, 25.64], [1.22, 7.43, 25.7], [2.94, 5.91, 26.91], [11.7, 8.8, 27.1], [1.48, 10.03, 28.44], [4.74, 7.31, 28.2], [0.93, 5.52, 30.88], [3.37, 8.91, 29.17], [4.59, 10.43, 30.4], [7.05, 3.68, 6.84], [6.24, 11.55, 8.26], [8.37, 3.3, 8.54], [7.6, 1.44, 9.7], [10.1, 4.5, 9.6], [5.84, 2.93, 10.95], [8.87, 0.0, 11.07], [10.33, 1.27, 12.38], [7.35, 4.61, 12.33], [8.85, 2.95, 13.69], [5.9, 0.0, 13.69], [10.54, 4.43, 15.02], [7.16, 1.48, 15.02], [8.85, 0.0, 16.35], [5.9, 2.95, 16.35], [7.38, 4.21, 17.69], [10.33, 1.69, 17.69], [5.9, 0.0, 19.02], [8.85, 2.95, 19.02], [7.59, 1.48, 20.35], [10.11, 4.43, 20.35], [5.9, 2.95, 21.69], [8.85, 0.0, 21.69], [10.33, 1.26, 23.02], [7.38, 4.64, 23.02], [8.85, 2.95, 24.36], [5.9, 0.0, 24.36], [10.47, 4.46, 25.66], [7.16, 1.48, 25.74], [8.93, 0.09, 27.16], [5.81, 2.92, 27.05], [7.38, 4.01, 28.43], [10.68, 1.65, 28.45], [5.24, 1.2, 30.74], [8.82, 2.55, 29.65], [10.04, 4.33, 30.53], [7.05, 9.58, 6.84], [6.24, 5.65, 8.26], [8.37, 9.2, 8.54], [7.6, 7.34, 9.7], [10.1, 10.4, 9.6], [5.84, 8.84, 10.95], [8.87, 5.9, 11.07], [10.33, 7.18, 12.38], [7.35, 10.51, 12.33], [8.85, 8.85, 13.69], [5.9, 5.9, 13.69], [10.54, 10.33, 15.02], [7.16, 7.38, 15.02], [8.85, 5.9, 16.35], [5.9, 8.85, 16.35], [7.38, 10.11, 17.69], [10.33, 7.59, 17.69], [5.9, 5.9, 19.02], [8.85, 8.85, 19.02], [7.59, 7.38, 20.35], [10.11, 10.33, 20.35], [5.9, 8.85, 21.69], [8.85, 5.9, 21.69], [10.33, 7.16, 23.02], [7.38, 10.54, 23.02], [8.85, 8.85, 24.36], [5.9, 5.9, 24.36], [10.51, 10.34, 25.75], [7.28, 7.3, 25.67], [8.88, 5.86, 27.24], [5.96, 8.8, 26.87], [7.04, 10.36, 28.26], [10.33, 7.58, 28.63], [6.05, 5.4, 30.18], [8.91, 9.35, 29.15], [9.98, 10.98, 30.4], [0.74, 5.37, 54.57], [3.34, 6.06, 54.6], [10.63, 3.01, 54.25], [5.3, 8.4, 54.26], [4.23, 4.15, 53.48], [11.7, 7.31, 53.48], [5.91, 10.58, 53.53], [10.01, 0.83, 53.52], [0.69, 1.06, 53.27], [6.64, 4.3, 53.18], [3.43, 10.35, 53.29], [9.3, 7.14, 53.18], [9.07, 4.65, 53.4], [3.17, 0.95, 53.59], [6.87, 6.78, 53.4], [0.95, 10.46, 53.6], [0.91, 3.52, 53.14], [3.23, 7.89, 53.14], [9.21, 9.58, 53.29], [6.7, 1.86, 53.28], [2.7, 4.1, 51.58], [1.44, 7.32, 51.57], [8.49, 1.34, 51.66], [7.43, 10.09, 51.66], [4.76, 1.47, 51.77], [11.16, 9.97, 51.78], [10.75, 4.04, 51.65], [5.2, 7.38, 51.66], [3.36, 7.82, 50.06], [0.79, 3.61, 50.06], [6.63, 1.91, 50.15], [9.3, 9.53, 50.15], [3.41, 10.3, 49.94], [9.28, 7.06, 49.97], [0.73, 1.13, 49.94], [6.66, 4.38, 49.98], [6.82, 6.85, 49.95], [0.95, 10.48, 49.99], [9.12, 4.59, 49.95], [3.18, 0.95, 49.99], [11.72, 7.04, 49.73], [4.22, 4.4, 49.73], [10.06, 1.11, 49.77], [5.87, 10.33, 49.77], [0.53, 5.21, 48.22], [3.61, 6.23, 48.22], [6.43, 0.35, 48.22], [9.51, 11.08, 48.22], [9.64, 2.97, 48.22], [6.31, 8.47, 48.22], [3.72, 2.53, 48.22], [0.42, 8.9, 48.22], [4.16, 4.4, 46.66], [11.77, 7.04, 46.66], [5.87, 10.33, 46.66], [10.06, 1.11, 46.66], [0.72, 1.15, 46.48], [6.64, 4.37, 46.5], [3.41, 10.29, 46.48], [9.29, 7.06, 46.5], [9.1, 4.6, 46.5], [3.19, 0.95, 46.48], [6.83, 6.83, 46.5], [0.94, 10.49, 46.47], [0.74, 3.63, 46.32], [3.39, 7.81, 46.32], [9.25, 9.53, 46.32], [6.68, 1.91, 46.32], [2.57, 4.18, 44.76], [1.55, 7.26, 44.76], [8.51, 1.36, 44.75], [7.43, 10.07, 44.75], [4.81, 1.48, 44.76], [11.11, 9.96, 44.75], [10.69, 4.07, 44.76], [5.25, 7.37, 44.75], [3.39, 7.81, 43.19], [0.74, 3.63, 43.19], [6.68, 1.91, 43.19], [9.25, 9.52, 43.19], [3.41, 10.29, 43.03], [9.3, 7.06, 43.01], [0.72, 1.15, 43.03], [6.64, 4.37, 43.02], [6.83, 6.84, 43.01], [0.94, 10.49, 43.03], [9.1, 4.6, 43.01], [3.19, 0.95, 43.03], [11.78, 7.04, 42.85], [4.16, 4.4, 42.86], [10.06, 1.11, 42.85], [5.87, 10.33, 42.85], [0.53, 5.21, 41.29], [3.61, 6.23, 41.28], [6.43, 0.35, 41.29], [9.51, 11.08, 41.29], [9.64, 2.97, 41.29], [6.31, 8.47, 41.29], [3.72, 2.53, 41.29], [0.42, 8.9, 41.28], [4.16, 4.4, 39.72], [11.77, 7.04, 39.72], [5.87, 10.33, 39.72], [10.06, 1.11, 39.72], [0.72, 1.15, 39.54], [6.64, 4.37, 39.56], [3.41, 10.29, 39.54], [9.29, 7.06, 39.57], [9.1, 4.6, 39.57], [3.19, 0.95, 39.54], [6.83, 6.83, 39.57], [0.94, 10.49, 39.54], [0.74, 3.63, 39.39], [3.39, 7.81, 39.39], [9.25, 9.53, 39.38], [6.68, 1.91, 39.38], [2.57, 4.18, 37.82], [1.55, 7.26, 37.82], [8.51, 1.36, 37.82], [7.43, 10.07, 37.82], [4.81, 1.48, 37.82], [11.11, 9.96, 37.82], [10.69, 4.07, 37.82], [5.25, 7.37, 37.82], [3.38, 7.83, 36.28], [0.74, 3.65, 36.26], [6.68, 1.91, 36.3], [9.25, 9.53, 36.25], [3.39, 10.29, 36.02], [9.28, 7.08, 36.11], [0.74, 1.16, 36.06], [6.64, 4.37, 36.12], [6.84, 6.81, 36.09], [0.92, 10.48, 36.05], [9.09, 4.62, 36.11], [3.2, 0.95, 36.07], [11.75, 7.1, 35.92], [4.17, 4.38, 35.96], [10.08, 1.13, 35.93], [5.87, 10.26, 35.94], [0.31, 5.21, 34.38], [3.66, 6.28, 34.44], [6.5, 0.34, 34.45], [9.51, 11.11, 34.36], [9.71, 3.02, 34.39], [6.3, 8.39, 34.35], [3.71, 2.55, 34.34], [0.36, 8.9, 34.28], [4.26, 4.47, 32.92], [11.65, 7.03, 32.71], [5.91, 10.31, 32.98], [10.16, 1.15, 32.9], [0.8, 1.08, 32.76], [6.68, 4.49, 32.71], [3.44, 10.33, 32.79], [9.24, 7.14, 32.51], [9.1, 4.7, 32.72], [3.27, 0.99, 32.54], [6.71, 6.94, 32.33], [1.01, 10.44, 32.48], [1.03, 3.56, 32.72], [3.09, 7.88, 32.7], [9.13, 9.63, 32.31], [6.74, 2.01, 32.58], [8.27, 0.8, 31.05], [7.01, 9.86, 30.74], [0.25, 2.81, 30.39], [4.61, 7.71, 30.77]], "relaxed_positions_A": [[1.15, 3.68, 6.84], [0.34, 11.55, 8.26], [2.47, 3.3, 8.54], [1.7, 1.44, 9.7], [4.2, 4.5, 9.6], [11.74, 2.93, 10.95], [2.97, 0.0, 11.07], [4.43, 1.27, 12.38], [1.45, 4.61, 12.33], [2.95, 2.95, 13.69], [0.0, 0.0, 13.69], [4.64, 4.43, 15.02], [1.26, 1.48, 15.02], [2.95, 0.0, 16.35], [0.0, 2.95, 16.35], [1.48, 4.21, 17.69], [4.43, 1.69, 17.69], [0.0, 0.0, 19.02], [2.95, 2.95, 19.02], [1.69, 1.48, 20.35], [4.21, 4.43, 20.35], [0.0, 2.95, 21.69], [2.95, 0.0, 21.69], [4.43, 1.26, 23.02], [1.48, 4.64, 23.02], [2.95, 2.95, 24.36], [0.0, 0.0, 24.36], [4.65, 4.39, 25.63], [1.3, 1.48, 25.68], [2.96, 11.73, 27.04], [0.04, 3.07, 26.92], [1.35, 4.52, 28.22], [4.24, 1.74, 28.4], [0.74, 0.09, 30.31], [2.5, 2.95, 29.57], [3.43, 4.93, 30.65], [1.15, 9.58, 6.84], [0.34, 5.65, 8.26], [2.47, 9.2, 8.54], [1.7, 7.34, 9.7], [4.2, 10.4, 9.6], [11.74, 8.84, 10.95], [2.97, 5.9, 11.07], [4.43, 7.18, 12.38], [1.45, 10.51, 12.33], [2.95, 8.85, 13.69], [0.0, 5.9, 13.69], [4.64, 10.33, 15.02], [1.26, 7.38, 15.02], [2.95, 5.9, 16.35], [0.0, 8.85, 16.35], [1.48, 10.11, 17.69], [4.43, 7.59, 17.69], [0.0, 5.9, 19.02], [2.95, 8.85, 19.02], [1.69, 7.38, 20.35], [4.21, 10.33, 20.35], [0.0, 8.85, 21.69], [2.95, 5.9, 21.69], [4.43, 7.16, 23.02], [1.48, 10.54, 23.02], [2.95, 8.85, 24.36], [0.0, 5.9, 24.36], [4.64, 10.28, 25.64], [1.2, 7.45, 25.67], [2.97, 5.93, 26.84], [11.7, 8.82, 27.1], [1.47, 10.06, 28.44], [4.68, 7.32, 28.2], [0.78, 5.55, 30.74], [3.34, 8.93, 29.19], [4.68, 10.38, 30.41], [7.05, 3.68, 6.84], [6.24, 11.55, 8.26], [8.37, 3.3, 8.54], [7.6, 1.44, 9.7], [10.1, 4.5, 9.6], [5.84, 2.93, 10.95], [8.87, 0.0, 11.07], [10.33, 1.27, 12.38], [7.35, 4.61, 12.33], [8.85, 2.95, 13.69], [5.9, 0.0, 13.69], [10.54, 4.43, 15.02], [7.16, 1.48, 15.02], [8.85, 0.0, 16.35], [5.9, 2.95, 16.35], [7.38, 4.21, 17.69], [10.33, 1.69, 17.69], [5.9, 0.0, 19.02], [8.85, 2.95, 19.02], [7.59, 1.48, 20.35], [10.11, 4.43, 20.35], [5.9, 2.95, 21.69], [8.85, 0.0, 21.69], [10.33, 1.26, 23.02], [7.38, 4.64, 23.02], [8.85, 2.95, 24.36], [5.9, 0.0, 24.36], [10.47, 4.46, 25.65], [7.17, 1.46, 25.76], [8.94, 0.09, 27.24], [5.81, 2.93, 27.05], [7.35, 4.05, 28.42], [10.68, 1.72, 28.47], [5.24, 1.18, 30.71], [8.75, 2.54, 29.62], [10.05, 4.26, 30.56], [7.05, 9.58, 6.84], [6.24, 5.65, 8.26], [8.37, 9.2, 8.54], [7.6, 7.34, 9.7], [10.1, 10.4, 9.6], [5.84, 8.84, 10.95], [8.87, 5.9, 11.07], [10.33, 7.18, 12.38], [7.35, 10.51, 12.33], [8.85, 8.85, 13.69], [5.9, 5.9, 13.69], [10.54, 10.33, 15.02], [7.16, 7.38, 15.02], [8.85, 5.9, 16.35], [5.9, 8.85, 16.35], [7.38, 10.11, 17.69], [10.33, 7.59, 17.69], [5.9, 5.9, 19.02], [8.85, 8.85, 19.02], [7.59, 7.38, 20.35], [10.11, 10.33, 20.35], [5.9, 8.85, 21.69], [8.85, 5.9, 21.69], [10.33, 7.16, 23.02], [7.38, 10.54, 23.02], [8.85, 8.85, 24.36], [5.9, 5.9, 24.36], [10.49, 10.36, 25.76], [7.28, 7.3, 25.67], [8.89, 5.87, 27.22], [5.96, 8.79, 26.9], [7.03, 10.34, 28.32], [10.36, 7.55, 28.63], [5.97, 5.45, 30.16], [8.93, 9.31, 29.2], [10.02, 11.04, 30.34], [0.73, 5.36, 54.61], [3.33, 6.04, 54.64], [10.61, 3.0, 54.29], [5.29, 8.38, 54.3], [4.22, 4.14, 53.53], [11.69, 7.3, 53.52], [5.9, 10.57, 53.57], [10.0, 0.82, 53.56], [0.68, 1.05, 53.31], [6.63, 4.29, 53.22], [3.42, 10.33, 53.33], [9.29, 7.12, 53.22], [9.06, 4.63, 53.44], [3.16, 0.93, 53.63], [6.86, 6.77, 53.45], [0.94, 10.45, 53.65], [0.9, 3.51, 53.19], [3.22, 7.87, 53.18], [9.2, 9.57, 53.33], [6.69, 1.84, 53.32], [2.69, 4.09, 51.62], [1.43, 7.31, 51.61], [8.48, 1.32, 51.7], [7.42, 10.08, 51.71], [4.75, 1.45, 51.82], [11.15, 9.95, 51.82], [10.74, 4.03, 51.7], [5.19, 7.37, 51.7], [3.35, 7.81, 50.1], [0.78, 3.6, 50.1], [6.62, 1.89, 50.2], [9.29, 9.52, 50.19], [3.4, 10.28, 49.98], [9.27, 7.04, 50.01], [0.71, 1.12, 49.98], [6.65, 4.36, 50.02], [6.81, 6.83, 49.99], [0.94, 10.47, 50.04], [9.11, 4.57, 50.0], [3.17, 0.93, 50.03], [11.71, 7.02, 49.77], [4.21, 4.39, 49.77], [10.05, 1.09, 49.82], [5.86, 10.31, 49.81], [0.52, 5.2, 48.26], [3.6, 6.21, 48.26], [6.42, 0.34, 48.26], [9.49, 11.07, 48.26], [9.63, 2.96, 48.26], [6.3, 8.45, 48.26], [3.71, 2.52, 48.27], [0.4, 8.89, 48.26], [4.14, 4.38, 46.7], [11.76, 7.03, 46.7], [5.86, 10.32, 46.7], [10.05, 1.09, 46.7], [0.71, 1.13, 46.52], [6.63, 4.35, 46.54], [3.4, 10.28, 46.52], [9.28, 7.05, 46.54], [9.09, 4.58, 46.54], [3.17, 0.94, 46.52], [6.82, 6.82, 46.54], [0.93, 10.47, 46.51], [0.73, 3.61, 46.37], [3.38, 7.79, 46.36], [9.24, 9.51, 46.36], [6.67, 1.89, 46.36], [2.56, 4.16, 44.8], [1.54, 7.25, 44.8], [8.5, 1.35, 44.8], [7.41, 10.06, 44.8], [4.8, 1.46, 44.8], [11.1, 9.94, 44.8], [10.68, 4.06, 44.8], [5.24, 7.36, 44.8], [3.38, 7.79, 43.23], [0.73, 3.61, 43.23], [6.67, 1.89, 43.23], [9.24, 9.51, 43.23], [3.4, 10.28, 43.07], [9.28, 7.05, 43.05], [0.71, 1.13, 43.07], [6.63, 4.36, 43.06], [6.82, 6.82, 43.05], [0.93, 10.47, 43.07], [9.09, 4.58, 43.05], [3.18, 0.94, 43.07], [11.76, 7.03, 42.89], [4.14, 4.38, 42.9], [10.05, 1.09, 42.89], [5.86, 10.31, 42.89], [0.52, 5.2, 41.33], [3.6, 6.21, 41.33], [6.42, 0.34, 41.33], [9.49, 11.07, 41.33], [9.63, 2.96, 41.33], [6.3, 8.45, 41.33], [3.71, 2.52, 41.33], [0.4, 8.89, 41.33], [4.14, 4.38, 39.76], [11.76, 7.03, 39.76], [5.86, 10.32, 39.77], [10.05, 1.09, 39.77], [0.71, 1.13, 39.58], [6.63, 4.35, 39.6], [3.4, 10.28, 39.58], [9.28, 7.05, 39.61], [9.09, 4.58, 39.61], [3.17, 0.94, 39.58], [6.82, 6.82, 39.61], [0.93, 10.47, 39.58], [0.73, 3.61, 39.43], [3.38, 7.79, 39.43], [9.24, 9.51, 39.43], [6.67, 1.89, 39.42], [2.56, 4.16, 37.86], [1.54, 7.25, 37.86], [8.5, 1.35, 37.86], [7.41, 10.06, 37.86], [4.8, 1.46, 37.86], [11.1, 9.94, 37.86], [10.68, 4.06, 37.86], [5.24, 7.36, 37.86], [3.37, 7.83, 36.33], [0.73, 3.63, 36.29], [6.67, 1.92, 36.33], [9.24, 9.53, 36.28], [3.38, 10.28, 36.07], [9.27, 7.07, 36.15], [0.74, 1.14, 36.08], [6.63, 4.37, 36.18], [6.83, 6.81, 36.12], [0.91, 10.46, 36.09], [9.07, 4.62, 36.15], [3.2, 0.95, 36.09], [11.73, 7.06, 35.95], [4.16, 4.37, 35.99], [10.08, 1.14, 35.96], [5.87, 10.27, 35.96], [0.31, 5.18, 34.39], [3.71, 6.29, 34.46], [6.5, 0.36, 34.46], [9.51, 11.13, 34.38], [9.73, 3.05, 34.43], [6.28, 8.38, 34.37], [3.72, 2.55, 34.35], [0.37, 8.87, 34.32], [4.27, 4.48, 32.91], [11.66, 7.0, 32.74], [5.93, 10.31, 33.0], [10.18, 1.17, 32.95], [0.81, 1.08, 32.88], [6.68, 4.51, 32.67], [3.45, 10.32, 32.85], [9.25, 7.15, 32.54], [9.1, 4.71, 32.72], [3.27, 0.97, 32.55], [6.73, 6.97, 32.33], [1.02, 10.44, 32.55], [1.06, 3.55, 32.72], [3.06, 7.88, 32.76], [9.22, 9.65, 32.31], [6.73, 2.02, 32.56], [8.29, 0.8, 31.07], [7.11, 9.75, 30.77], [0.23, 2.73, 30.47], [4.54, 7.72, 30.81]], "largest_force_eV_per_A": 0.042}, "notes_on_the_results": {"warnings": ["MgSiAs₂'s bare levels, and so the dipole, are those of its partly filled plane, and may be far from a real surface's. So may the line-up, where the crystals hardly bond.", "The slab of PdSe carries a field, by which its levels are put 0.23 eV lower at the interface than in its middle. The values are less sure for that.", "Alone, the slab of PdSe has states deep in its gap, as a face that isn't fully reconstructed does. Its bare levels, the dipole and the work may therefore be far from a real surface's, and so may the line-up where the crystals hardly bond.", "The joined cell has next to no gap in r²SCAN, so the offsets depend on how the states there are filled.", "The joined cell has rearranged, moving an atom of Mg in MgSiAs₂ by 1.7 Å and an atom of Pd in PdSe by 2.0 Å, and another search could end elsewhere.", "The crystals have begun to react or mix, and the values include that. These atoms have lost at least half of their shortest bonds to their own crystal, and are bonded to the other: 1 Pd of PdSe (from Se to Si).", "Alone, the slab of PdSe has rearranged, moving an atom of Pd by 2.2 Å. Its bare levels are that slab's, and the work is measured against it."]}, "run_times": ["structure search with the learned potential PET-MAD and D3 (312 atoms): 981 s on 16 vCPUs (AMD EPYC).", "r²SCAN+rVV10 potentials and edges of a bulk crystal in our DFT code, 2 runs (8 to 48 atoms): 14 to 15 s each on 16 vCPUs (AMD EPYC, Intel Xeon).", "HSE06 band edges of a bulk crystal in our DFT code (8 atoms): 16 s on 16 vCPUs (AMD EPYC).", "HSE06 band edges of a bulk crystal in our DFT code (48 atoms): 32 s on 60 vCPUs (AMD EPYC).", "r²SCAN+rVV10 relaxation of a slab in our DFT code (312 atoms): 2,763 s on 60 vCPUs (Intel Xeon).", "r²SCAN+rVV10 single point of a slab in our DFT code (312 atoms): 548 s on 60 vCPUs (AMD EPYC).", "r²SCAN+rVV10 relaxation of a slab in our DFT code, 2 runs (144 to 168 atoms): 336 to 789 s each on 16 vCPUs (AMD EPYC, Intel Xeon).", "r²SCAN+rVV10 single point of a slab in our DFT code, 2 runs (144 to 168 atoms): 114 to 388 s each on 16 vCPUs (AMD EPYC).", "r²SCAN+rVV10 relaxation of a slab in our DFT code, with no result as it stopped with an error, 2 runs: 654 to 658 s each on 16 vCPUs (AMD EPYC).", "r²SCAN+rVV10 single point of a slab in our DFT code, with no result as it stopped with an error, 2 runs: 644 to 746 s each on 16 vCPUs (AMD EPYC)."]}